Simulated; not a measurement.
{"formula": "Ba4InNbO8", "space_group": "Cmmm", "property": "phonon spectrum", "method": {"name": "harmonic phonons by finite displacements in r²SCAN", "program": "The DFT code for the forces and phonopy 4.13 for the interpolation, with our own scripts for the force constants and sums", "known_error": "In our tests of r²SCAN on insulators without moments, the highest optical frequency at Γ, without any longitudinal shift, was typically 1.3% from the measured one (91 crystals) and the entropy at 298 K 1.2% (62), with nine in ten within about 6 and 4%, but one soft polar mode was 30% too low."}, "notes": ["The force constants are from frozen waves at 6 distinct wavevectors, on a superlattice that is at least 11 Å across.", "The LO–TO splitting is from Born charges and ε∞ found by perturbation theory with r²SCAN.", "The sums over the modes are given whether or not the crystal survives to each temperature, and leave out anharmonicity and thermal expansion.", "An instability between the calculated wavevectors could be missed, as could a weak one to a uniform strain.", "The Debye temperature is that of a Debye spectrum with the same mean frequency, and can lie far from the usual one, which rests on the sound waves.", "The dispersion's lines are in the reciprocal axes of the conventional cell, and run from Γ up to the wave that doubles the primitive cell. A point with * is interpolated, which is least sure for the lowest branches, and can make a real mode imaginary. At ζ = 0 the longitudinal modes have their shift for that direction.", "Wavevectors q are in the reciprocal axes of the conventional cell. After ≡ comes the shortest equivalent one.", "The remaining notes are on the crystal's structure and ground state.", "In a wide-gap oxide of Ti, V, Nb, Ta, Mo or W, the gap in r²SCAN is typically 0 to 15% below the measured edge of absorption, by our tests."], "structure": {"cell": {"a": 5.885, "b": 13.357, "c": 5.899}, "sites": [["Ba", "4i", 0, 0.3535, 0], ["Ba", "4j", 0, 0.1455, 0.5], ["In", "2a", 0, 0, 0], ["Nb", "2c", 0.5, 0, 0.5], ["O", "4i", 0, 0.161, 0], ["O", "4j", 0, 0.3482, 0.5], ["O", "8o", 0.261, 0, 0.2637]], "relaxed_in": "r²SCAN", "starting_structure": "a guess, made by putting other elements into another crystal's structure, and relaxing or resizing it with learned potentials"}, "values": {"has_imaginary_modes": false, "highest_frequency_cm-1": 770, "optical_frequencies_at_gamma_cm-1": [62, 81, 81, 90, 90, 90, 101, 115, 117, 117, 124, 138, 152, 154, 167, 177, 183, 190, 194, 207, 210, 216, 234, 239, 264, 332, 333, 336, 365, 367, 393, 430, 445, 474, 527, 549, 559, 560, 769], "frequencies_at_zone_boundary_cm-1": {"q = (1, 0, 0) ≡ (0, 1, 0)": [50, 51, 67, 67, 78, 79, 85, 95, 99, 111, 114, 115, 118, 124, 131, 138, 152, 167, 176, 197, 198, 199, 200, 201, 209, 238, 241, 262, 332, 335, 364, 367, 396, 406, 449, 453, 543, 549, 559, 560, 582, 770], "q = (0, 0, 1/2)": [65, 65, 67, 70, 81, 83, 85, 87, 97, 103, 122, 128, 137, 148, 148, 152, 165, 178, 179, 184, 202, 212, 213, 222, 228, 261, 284, 296, 317, 332, 361, 369, 383, 410, 436, 459, 474, 501, 504, 589, 696, 761], "q = (1/2, 1/2, 0)": [65, 69, 70, 71, 81, 84, 88, 97, 100, 110, 123, 124, 142, 144, 146, 147, 160, 161, 180, 192, 196, 200, 218, 226, 230, 266, 269, 293, 318, 343, 360, 373, 390, 408, 426, 473, 484, 496, 498, 592, 694, 760], "q = (1, 0, 1/2) ≡ (0, 1, 1/2)": [67, 70, 76, 82, 85, 86, 88, 96, 110, 114, 122, 122, 139, 141, 142, 150, 154, 158, 173, 187, 193, 200, 221, 227, 234, 252, 264, 292, 318, 346, 358, 384, 387, 406, 431, 478, 479, 500, 505, 589, 686, 760], "q = (1/2, 1/2, 1/2)": [70, 71, 73, 84, 84, 86, 94, 97, 106, 106, 121, 122, 127, 128, 153, 154, 169, 171, 203, 206, 227, 232, 233, 235, 243, 247, 252, 280, 325, 346, 384, 388, 390, 397, 441, 461, 479, 486, 560, 566, 676, 750]}, "dispersion_cm-1": {"(ζ, 0, 0)": {"ζ = 0": [0, 0, 0, 62, 81, 81, 90, 90, 90, 101, 117, 117, 124, 138, 142, 152, 154, 167, 182, 183, 194, 207, 210, 212, 216, 239, 264, 303, 333, 336, 365, 367, 393, 405, 430, 445, 474, 527, 549, 559, 667, 769], "ζ = 1/2*": [65, 66, 71, 74, 83, 83, 87, 96, 97, 117, 118, 126, 138, 144, 148, 148, 157, 170, 178, 189, 197, 200, 216, 229, 230, 265, 272, 293, 318, 352, 360, 365, 396, 397, 445, 454, 481, 498, 501, 592, 694, 760], "ζ = 1": [50, 51, 67, 67, 78, 79, 85, 95, 99, 111, 114, 115, 118, 124, 131, 138, 152, 167, 176, 197, 198, 199, 200, 201, 209, 238, 241, 262, 332, 335, 364, 367, 396, 406, 449, 453, 543, 549, 559, 560, 582, 770]}, "(0, ζ, 0)": {"ζ = 0": [0, 0, 0, 62, 81, 81, 90, 90, 90, 102, 115, 117, 117, 124, 138, 152, 167, 177, 179, 183, 190, 201, 207, 210, 216, 234, 239, 264, 332, 336, 365, 367, 393, 413, 445, 456, 527, 549, 559, 560, 601, 769], "ζ = 1/2*": [31, 32, 66, 68, 75, 84, 85, 87, 87, 108, 112, 114, 118, 138, 138, 139, 143, 171, 187, 189, 198, 199, 200, 207, 212, 237, 239, 263, 333, 334, 366, 366, 397, 416, 431, 463, 533, 549, 559, 560, 593, 770], "ζ = 1": [50, 51, 67, 67, 78, 79, 85, 95, 99, 111, 114, 115, 118, 124, 131, 138, 152, 167, 176, 197, 198, 199, 200, 201, 209, 238, 241, 262, 332, 335, 364, 367, 396, 406, 449, 453, 543, 549, 559, 560, 582, 770]}, "(0, 0, ζ)": {"ζ = 0": [0, 0, 0, 62, 81, 81, 90, 90, 93, 101, 115, 117, 124, 138, 142, 152, 154, 167, 177, 190, 194, 202, 210, 216, 216, 234, 264, 308, 332, 333, 365, 367, 393, 403, 430, 445, 474, 527, 549, 560, 666, 769], "ζ = 1/4*": [37, 41, 69, 74, 77, 84, 86, 92, 93, 96, 123, 124, 127, 130, 150, 159, 165, 170, 174, 195, 196, 197, 212, 221, 230, 234, 282, 299, 325, 332, 364, 367, 387, 408, 433, 452, 474, 514, 521, 580, 681, 766], "ζ = 1/2": [65, 65, 67, 70, 81, 83, 85, 87, 97, 103, 122, 128, 137, 148, 148, 152, 165, 178, 179, 184, 202, 212, 213, 222, 228, 261, 284, 296, 317, 332, 361, 369, 383, 410, 436, 459, 474, 501, 504, 589, 696, 761]}}, "density_of_states": {"bin_width_cm-1": 40, "percent_of_modes": [0, 9, 16, 13, 9, 12, 5, 2, 5, 7, 4, 4, 4, 2, 2, 0, 1, 1, 1, 1]}, "mean_frequency_cm-1": 258, "mean_frequency_by_element_cm-1": {"Ba": 102, "In": 183, "Nb": 255, "O": 346}, "debye_temperature_of_the_mean_frequency_K": 496, "widest_gap_cm-1": 54, "branch_groups": [{"branches": 28, "range_cm-1": [0, 308], "kinetic_energy_percent": {"Ba": 42, "O": 41, "In": 10}}, {"branches": 6, "range_cm-1": [317, 416], "kinetic_energy_percent": {"O": 82, "Nb": 15}}, {"branches": 7, "range_cm-1": [426, 696], "kinetic_energy_percent": {"O": 95}}, {"branches": 1, "range_cm-1": [750, 770], "kinetic_energy_percent": {"O": 99}}], "zero_point_energy_meV_per_atom": 48.0, "vibrational_free_energy_meV_per_atom": {"50 K": 48, "100 K": 45, "200 K": 30, "298 K": 6, "600 K": -107, "1000 K": -315}, "vibrational_entropy_J_per_K_mol_atoms": {"50 K": 2.7, "100 K": 8.8, "200 K": 19.4, "298 K": 27.4, "600 K": 43.3, "1000 K": 55.7}, "isochoric_heat_capacity_J_per_K_mol_atoms": {"50 K": 5.7, "100 K": 12.0, "200 K": 18.5, "298 K": 21.3, "600 K": 23.9, "1000 K": 24.5}, "isochoric_specific_heat_at_298_K_J_per_g_K": 0.337, "mean_on_site_force_constant_N_per_m": {"Ba": 102, "In": 273, "Nb": 446, "O": 141}, "rms_displacement_along_one_axis_at_298_K_Å": {"Ba": 0.086, "In": 0.063, "Nb": 0.062, "O": 0.102}, "rms_displacement_along_one_axis_at_0_K_Å": {"Ba": 0.037, "In": 0.031, "Nb": 0.031, "O": 0.064}, "rms_displacement_by_axis_at_298_K_Å": {"Ba": {"a": 0.09, "b": 0.074, "c": 0.091}, "In": {"a": 0.061, "b": 0.067, "c": 0.06}, "Nb": {"a": 0.058, "b": 0.069, "c": 0.058}, "O": {"a": 0.104, "b": 0.095, "c": 0.106}}}, "ground_state": {"method": "r²SCAN", "program": "dft", "energy_above_hull_meV_per_atom": 0, "magnetic_order": "none"}, "notes_on_the_results": {"notes": ["The optical frequencies at Γ are without the shift of the longitudinal modes, which takes none above the highest.", "The zone's boundary is listed only where a wave doubles the cell. The softest mode there has 59% of its kinetic energy on Ba, 16% on In, 13% on O and 12% on Nb, and moves the atoms mostly along c."]}, "run_times": {"this_property": ["r²SCAN single point, 17 runs (14 atoms, 48 k-points): 12 to 25 s each on 4 vCPUs (AMD EPYC), summing to 5.3 min.", "r²SCAN single point, 48 runs (28 atoms, 24 k-points): 11 to 22 s each on 16 vCPUs (AMD EPYC), summing to 11 min.", "r²SCAN DFPT permittivity and Born charges with their ground state (14 atoms, 36 k-points, further k-points of its own for the field's response): 12 s on 16 vCPUs (AMD EPYC).", "phonopy, phonon spectrum and thermal properties from given force constants (14 atoms): 8 s on 4 vCPUs (Intel Xeon).", "phonopy, phonon density of states from given force constants (14 atoms): 4 s on 4 vCPUs (Intel Xeon).", "phonopy, phonon dispersion from given force constants (14 atoms): 1 s on 4 vCPUs (Intel Xeon).", "Together these used 3.5 vCPU-hours."]}}